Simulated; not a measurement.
{"formula": "FrK2Au3Bi2", "space_group": "R-3m", "property": "band gap", "method": {"name": "HSE06, without phonons or spin–orbit coupling, but for the values that name the coupling", "program": "dft", "known_error": "In our tests on 56 compounds of Tl, Pb or Bi, HSE06 without spin–orbit coupling missed the measured gap by 0.5 eV on average, and was usually too wide."}, "notes": ["The change that spin–orbit coupling makes to the gap is from HSE06 made self-consistent with it.", "In our tests on 16 gaps under 4 eV, HSE06 with the coupling was 0.2 eV narrower than measured on average, and it can be 1 eV narrower in an ionic crystal.", "Coordinates of k are in the reciprocal axes of the conventional cell.", "The remaining notes are on the crystal's structure and ground state.", "Nearly all the compounds of Fr from which the hull is built are copies of like elements' compounds, so a missing competing phase is likelier than usual."], "values": {"band_gap_eV": 1.16, "gap_type": "indirect", "valence_top_at": "zone-boundary point k = (0, 0.5, 1)", "conduction_bottom_at": "zone-boundary point k = (0, 0, 1.5)", "least_direct_gap_eV": 1.35, "least_direct_gap_at": "zone-boundary point k = (0, 0.5, 1)", "band_gap_with_spin_orbit_eV": 0.98, "gap_type_with_spin_orbit": "direct, or nearly so", "least_direct_gap_with_spin_orbit_eV": 0.98}, "structure": {"cell": {"a": 6.359, "c": 22.23}, "sites": [["Fr", "3a", 0, 0, 0], ["K", "6c", 0, 0, 0.4233], ["Au", "9d", 0.5, 0, 0.5], ["Bi", "6c", 0, 0, 0.259]], "relaxed_in": "r²SCAN+rVV10", "starting_structure": "a guess, made by putting other elements into another crystal's structure, with its cell estimated from like compounds, by learned potentials and a fit to DFT's volumes"}, "ground_state": {"method": "r²SCAN+rVV10", "program": "dft", "energy_above_hull_meV_per_atom": 0, "band_gap_eV": 0.95, "band_gap_with_spin_orbit_eV": 0.75, "magnetic_order": "none"}, "notes_on_the_results": {"notes": ["The coupling changes the ground state's gap by at most a third, and on average narrows its direct gaps by under a third of the least one, so the bands are taken not to be inverted by it."]}, "run_times": {"this_property": ["HSE06 single point with band energies, 2 runs (8 atoms): 11 s (50 k-points, bands at 2 k-points) and 37 s (108 k-points, bands at 3 k-points) on 32 vCPUs (AMD EPYC).", "HSE06+SOC single point with band energies (8 atoms, 50 k-points, bands at 1 k-point): 15 min on 32 vCPUs (AMD EPYC).", "Together these used 8.4 vCPU-hours."]}}